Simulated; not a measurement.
{"material": "R-3 ZnPdF₆(0001) on P6₃/mmc WSe₂(0001)", "family": "junctions of semiconductors and insulators", "design": {"substrate": "WSe2", "film": "ZnPdF6", "fit": 1}, "method": "One abrupt interface between two stoichiometric slabs in vacuum, at 0 K, with the film strained to the substrate. Indices are on the axes of each space group's standard setting. Each crystal was relaxed beforehand in r²SCAN+rVV10 in VASP. The learned potential PET-MAD ranked its faces and endings, and with D3 chose the arrangement, and but for magnetic metals and some other magnets set the film's thinning and inner displacements and each slab's far face, which DFT holds as they are. r²SCAN+rVV10 in our DFT code (PAW, 480 eV, dipole correction) relaxed up to 6 Å on each side of the interface, and the same atoms of each slab alone, for up to three pairs of endings. The values are those of the pair with the highest work of separation less the cost of its two cuts, which is the potential's less what the bare slabs gain in DFT. Band edges are those of the unstrained bulk crystals in HSE06, plus any spin–orbit shift from r²SCAN in VASP, lined up by the atoms' potentials in each slab's middle, and followed to the interface along any field there.", "check_against_measurements": {"summary": "The valence offsets were compared with published measurements on 103 pairs, whatever face was measured, and the conduction offsets on 40, many of them derived from measured gaps. They were 0.91 and 0.93 eV off (root mean square). Half of the valence offsets were within 0.38 eV, but 19 missed by over 1 eV, and the worst by 3.9 eV. Sorted afterwards, those with a face that is said to be made neutral by a partly filled plane, or with a warning of a field, did no better than predicting no change, and those with a gap of over 6 eV were about 1.2 eV off. The work and the dipole are unchecked. About a fifth of the library was added after this comparison: most of its magnets, ordered alloys and semimetals, every crystal of over 24 atoms, and those with Pr, Nd or a noble gas.", "properties": {"valence offset": {"bar": "missed, with a mean error in a change of 0.92 eV, against a bar of 0.35 and 1.76 for predicting no change", "least_change_taken_as_resolved": "0.95 eV"}, "conduction offset": {"bar": "missed, with a mean error in a change of 0.70 eV, against a bar of 0.35 and 1.42 for predicting no change", "least_change_taken_as_resolved": "0.95 eV"}}}, "known_limit": "Our DFT code often warns that a k-mesh, which is shifted off Γ, lacks the crystal's symmetry. For 107 bulk crystals with that warning, the HSE06 gaps were within 0.1 eV of VASP's. Its effect on the slabs is untested.", "warnings": ["Nothing tests how far the two crystals would react in time, or whether this interface could be grown. Other faces, endings or oxygen contents can give very different values."], "caution": "Some of these results are doubtful; see the notes after them.", "substrate": {"formula": "WSe2", "space_group": "P6_3/mmc", "lattice_lengths_A": [3.299, 3.299, 13.083], "face": "(0001)", "cells_in_the_ending": 1, "outer_planes_before_relaxing": "Se, W at 1.7 Å", "on_the_relaxed_bare_face": "each element's outermost atom lies at a depth of 0.0 Å for Se and 1.7 Å for W", "hse06_gap_eV": 1.42, "r2scan_rvv10_gap_without_spin_orbit_coupling_eV": 1.12, "spin_orbit_coupling_included": true, "bare_ionisation_energy_eV": 5.12, "bare_electron_affinity_eV": 3.7}, "film": {"formula": "ZnPdF6", "space_group": "R-3", "lattice_lengths_A": [4.864, 4.864, 13.649], "face": "(0001)", "cells_in_the_ending": 2, "outer_planes_before_relaxing": "Zn, F₆ at 1.2 Å, Pd₂ at 2.3 Å", "on_the_relaxed_bare_face": "each element's outermost atom lies at a depth of 0.0 Å for F, 0.9 Å for Zn and 1.2 Å for Pd", "note": "The lattice lengths are the unstrained crystal's, and the bare levels the strained film's.", "hse06_gap_eV": 3.9, "r2scan_rvv10_gap_without_spin_orbit_coupling_eV": 2.19, "spin_orbit_coupling_included": true, "bare_ionisation_energy_eV": 11.52, "bare_electron_affinity_eV": 7.62}, "fit": "4 cells of ZnPdF₆(0001) on 9 of WSe₂(0001), with [11-20] along [11-20], in 84.8 Å² and 236 atoms; the film is strained by +1.7% and +1.7% in the plane and −1.5% along its normal", "values": {"valence_offset_eV": -3.4, "conduction_offset_eV": -0.92, "work_of_separation_J_per_m2": 0.48, "shortest_distance_across_A": 2.92, "interface_dipole_eV": 2.99, "alignment": "staggered (type II), with the lower conduction edge in ZnPdF₆ and the higher valence edge in WSe₂"}, "standard_errors": {"valence_offset_eV": 0.2, "conduction_offset_eV": 0.2, "interface_dipole_eV": 0.2}, "definitions": {"valence_offset_eV": "The film's valence edge less the substrate's.", "conduction_offset_eV": "The film's conduction edge less the substrate's.", "work_of_separation_J_per_m2": "The energy to part the interface into two relaxed slabs, with the film still strained.", "shortest_distance_across_A": "The shortest distance between an atom of the substrate and one of the film.", "interface_dipole_eV": "How far joining raises the film's levels against the substrate's, from where a common vacuum level puts them.", "standard_errors": "Rough allowances for tied endings, a field in a slab, charge in r²SCAN's bands or a semimetal's gap on the k-mesh. They aren't statistical, and leave out the method's own error."}, "search": ["the learned potential PET-MAD, with D3's dispersion, relaxed 32 placings, and has a work of separation of 0.67 J/m² for this one", "WSe₂ ends, before relaxing and in one cell of its face, in Se, W at 1.7 Å", "ZnPdF₆(0001) is made neutral by a partly filled outer plane, and ends, before relaxing and in 2 cells of its face, in Zn, F₆ at 1.2 Å, Pd₂ at 2.3 Å"], "other_endings": [], "bonding": "shortest distance across 2.92 Å (F–Se, the film's atom first); contacts within 1.17 times their covalent radii and 0.7 Å of both atoms' shortest: none", "structure": {"cell_A": [[9.898, 0.0, 0.0], [-4.949, 8.572, 0.0], [0.0, 0.0, 56.0]], "symbols": "Se W Se Se W Se Se W Se Se W Se Se W Se Se W Se Se W Se Se W Se Se W Se Se W Se Se W Se Se W Se Se W Se Se W Se Se W Se Se W Se Se W Se Se W Se Se W Se Se W Se Se W Se Se W Se Se W Se Se W Se Se W Se Se W Se Se W Se Se W Se Se W Se Se W Se Se W Se Se W Se Se W Se Se W Se Se W Se Se W Se Zn F F F F F F Pd Pd F F F F F F Zn Zn F F F F F F Pd Pd F F F F F F Zn Zn F F F F F F Pd Pd F F F F F F Zn Zn F F F F F F Pd Pd F F F F F F Zn Zn F F F F F F Pd Pd F F F F F F Zn Zn F F F F F F Pd Pd F F F F F F Zn Zn F F F F F F Pd Pd F F F F F F Zn Zn F F F F F F Pd Pd F F F F F F Zn", "substrate_atoms": 108, "positions_from_the_learned_potential_A": [[1.66, 0.95, 7.11], [0.0, 1.9, 8.77], [1.65, 0.95, 10.43], [-0.0, 1.9, 13.75], [1.65, 0.95, 15.41], [-0.0, 1.9, 17.08], [1.65, 0.95, 20.29], [-0.0, 1.9, 21.95], [1.65, 0.95, 23.62], [-0.02, 1.91, 26.94], [1.63, 0.96, 28.6], [-0.02, 1.92, 30.26], [0.01, 3.8, 7.11], [-1.65, 4.76, 8.77], [0.0, 3.8, 10.43], [-1.65, 4.76, 13.75], [-0.0, 3.81, 15.41], [-1.65, 4.76, 17.08], [-0.0, 3.81, 20.29], [-1.65, 4.76, 21.95], [-0.0, 3.81, 23.62], [-1.67, 4.76, 26.94], [-0.02, 3.82, 28.6], [-1.66, 4.76, 30.27], [-1.64, 6.66, 7.11], [-3.3, 7.61, 8.77], [-1.65, 6.66, 10.43], [-3.3, 7.62, 13.75], [-1.65, 6.67, 15.41], [-3.3, 7.62, 17.08], [-1.65, 6.67, 20.29], [-3.3, 7.62, 21.95], [-1.65, 6.67, 23.62], [-3.31, 7.62, 26.94], [-1.67, 6.66, 28.6], [-3.33, 7.61, 30.25], [4.96, 0.95, 7.11], [3.3, 1.9, 8.77], [4.95, 0.95, 10.43], [3.3, 1.9, 13.75], [4.95, 0.95, 15.41], [3.3, 1.9, 17.08], [4.95, 0.95, 20.29], [3.3, 1.9, 21.95], [4.95, 0.95, 23.62], [3.28, 1.91, 26.94], [4.93, 0.96, 28.59], [3.29, 1.91, 30.25], [3.31, 3.8, 7.11], [1.65, 4.76, 8.77], [3.3, 3.8, 10.43], [1.65, 4.76, 13.75], [3.3, 3.81, 15.41], [1.65, 4.76, 17.08], [3.3, 3.81, 20.29], [1.65, 4.76, 21.95], [3.3, 3.81, 23.62], [1.63, 4.76, 26.93], [3.28, 3.81, 28.6], [1.63, 4.76, 30.26], [1.66, 6.66, 7.11], [0.0, 7.61, 8.77], [1.65, 6.66, 10.43], [-0.0, 7.62, 13.75], [1.65, 6.67, 15.41], [-0.0, 7.62, 17.08], [1.65, 6.67, 20.29], [-0.0, 7.62, 21.95], [1.65, 6.67, 23.62], [-0.02, 7.62, 26.94], [1.63, 6.67, 28.6], [-0.02, 7.63, 30.25], [8.25, 0.95, 7.11], [6.6, 1.9, 8.77], [8.25, 0.95, 10.43], [6.6, 1.9, 13.75], [8.25, 0.95, 15.41], [6.6, 1.9, 17.08], [8.25, 0.95, 20.29], [6.6, 1.9, 21.95], [8.25, 0.95, 23.62], [6.58, 1.91, 26.94], [8.23, 0.96, 28.6], [6.57, 1.91, 30.26], [6.61, 3.8, 7.11], [4.95, 4.76, 8.77], [6.6, 3.8, 10.43], [4.95, 4.76, 13.75], [6.6, 3.81, 15.41], [4.95, 4.76, 17.08], [6.6, 3.81, 20.29], [4.95, 4.76, 21.95], [6.6, 3.81, 23.62], [4.93, 4.76, 26.93], [6.58, 3.81, 28.61], [4.93, 4.77, 30.26], [4.96, 6.66, 7.11], [3.3, 7.61, 8.77], [4.95, 6.66, 10.43], [3.3, 7.62, 13.75], [4.95, 6.67, 15.41], [3.3, 7.62, 17.08], [4.95, 6.67, 20.29], [3.3, 7.62, 21.95], [4.95, 6.67, 23.62], [3.28, 7.62, 26.94], [4.93, 6.66, 28.59], [3.29, 7.61, 30.25], [3.25, 6.5, 47.97], [6.7, 0.85, 48.78], [-0.94, 8.06, 48.84], [4.07, 2.17, 48.71], [-0.8, 4.94, 48.8], [1.51, 3.53, 48.76], [1.56, 6.17, 48.89], [8.21, 0.86, 47.7], [0.77, 4.86, 47.73], [4.84, 0.68, 46.53], [7.43, 2.16, 46.52], [2.42, 7.87, 46.67], [2.41, 5.0, 46.66], [-0.06, 6.38, 46.68], [-0.03, 3.62, 46.5], [0.77, 7.9, 45.4], [-1.69, 3.57, 45.38], [4.15, 2.2, 44.28], [6.47, 0.78, 44.28], [6.55, 3.5, 44.29], [1.67, 6.49, 44.28], [-0.95, 5.06, 44.28], [-0.87, 7.79, 44.29], [5.72, 2.16, 43.18], [3.25, 6.45, 43.18], [7.3, 2.12, 42.08], [4.97, 3.55, 42.08], [4.9, 0.82, 42.08], [-0.13, 6.4, 42.08], [2.5, 7.84, 42.08], [2.42, 5.11, 42.08], [8.2, 0.73, 40.94], [0.78, 5.02, 40.94], [1.67, 3.63, 39.8], [4.0, 2.21, 39.8], [-0.87, 4.93, 39.8], [-0.8, 7.92, 39.8], [1.53, 6.49, 39.8], [6.55, 0.65, 39.8], [-1.7, 3.59, 38.7], [0.77, 7.88, 38.7], [4.82, 3.55, 37.59], [2.5, 4.98, 37.6], [7.37, 2.25, 37.59], [2.35, 7.83, 37.59], [4.97, 0.69, 37.6], [-0.05, 6.53, 37.59], [5.71, 2.2, 36.54], [3.27, 6.41, 36.53], [-0.83, 5.11, 35.25], [1.53, 3.58, 35.31], [1.61, 6.42, 35.23], [6.56, 0.81, 35.22], [-0.89, 7.97, 35.24], [4.06, 2.16, 35.35], [0.8, 4.91, 34.14], [8.21, 0.91, 34.14], [2.35, 4.92, 33.07], [0.11, 6.33, 32.99], [0.03, 3.64, 33.01], [4.81, 0.78, 33.06], [7.53, 2.23, 33.02], [2.38, 8.17, 32.99], [0.76, 7.84, 34.07], [-1.7, 6.5, 47.97], [1.75, 0.85, 48.78], [4.01, 8.06, 48.84], [-0.88, 2.17, 48.71], [4.15, 4.94, 48.8], [6.46, 3.53, 48.76], [-3.39, 6.17, 48.89], [3.26, 0.86, 47.7], [5.72, 4.86, 47.73], [-0.11, 0.68, 46.53], [2.48, 2.16, 46.52], [-2.53, 7.87, 46.67], [-2.54, 5.0, 46.66], [4.89, 6.38, 46.68], [4.92, 3.62, 46.5], [-4.18, 7.9, 45.4], [3.26, 3.57, 45.38], [-0.8, 2.2, 44.28], [1.53, 0.78, 44.28], [1.6, 3.5, 44.29], [-3.28, 6.49, 44.28], [4.0, 5.06, 44.28], [4.08, 7.79, 44.29], [0.77, 2.16, 43.18], [-1.7, 6.45, 43.18], [2.35, 2.12, 42.08], [0.03, 3.55, 42.08], [-0.05, 0.82, 42.08], [4.82, 6.4, 42.08], [-2.45, 7.84, 42.08], [-2.52, 5.11, 42.08], [3.25, 0.73, 40.94], [5.73, 5.02, 40.94], [6.62, 3.63, 39.8], [-0.95, 2.21, 39.8], [4.08, 4.93, 39.8], [4.15, 7.92, 39.8], [-3.42, 6.49, 39.8], [1.6, 0.65, 39.8], [3.25, 3.59, 38.7], [-4.17, 7.88, 38.7], [-0.13, 3.55, 37.59], [-2.45, 4.98, 37.6], [2.42, 2.25, 37.59], [-2.6, 7.83, 37.59], [0.03, 0.69, 37.6], [4.9, 6.53, 37.59], [0.77, 2.2, 36.54], [-1.68, 6.4, 36.52], [4.15, 5.09, 35.33], [6.47, 3.55, 35.26], [-3.32, 6.38, 35.18], [1.6, 0.76, 35.25], [4.03, 7.96, 35.22], [-0.84, 2.15, 35.31], [5.69, 4.89, 34.12], [3.24, 0.9, 34.17], [-2.77, 4.88, 32.89], [4.95, 6.33, 33.01], [4.86, 3.59, 33.06], [-0.11, 0.73, 33.04], [2.46, 2.19, 33.09], [-2.52, 8.13, 33.03], [-4.19, 7.81, 34.06]], "relaxed_positions_A": [[1.66, 0.95, 7.11], [0.0, 1.9, 8.77], [1.65, 0.95, 10.43], [0.0, 1.9, 13.75], [1.65, 0.95, 15.41], [0.0, 1.9, 17.08], [1.65, 0.95, 20.29], [0.0, 1.9, 21.95], [1.65, 0.95, 23.62], [-0.02, 1.91, 26.89], [1.64, 0.96, 28.55], [-0.01, 1.92, 30.22], [0.01, 3.8, 7.11], [-1.65, 4.76, 8.77], [0.0, 3.8, 10.43], [-1.65, 4.76, 13.75], [0.0, 3.81, 15.41], [-1.65, 4.76, 17.08], [0.0, 3.81, 20.29], [-1.65, 4.76, 21.95], [0.0, 3.81, 23.62], [-1.67, 4.76, 26.89], [-0.01, 3.81, 28.54], [-1.66, 4.76, 30.22], [-1.64, 6.66, 7.11], [-3.3, 7.61, 8.77], [-1.65, 6.66, 10.43], [-3.3, 7.62, 13.75], [-1.65, 6.67, 15.41], [-3.3, 7.62, 17.08], [-1.65, 6.67, 20.29], [-3.3, 7.62, 21.95], [-1.65, 6.67, 23.62], [-3.31, 7.62, 26.89], [-1.66, 6.66, 28.55], [-3.32, 7.62, 30.2], [4.96, 0.95, 7.11], [3.3, 1.9, 8.77], [4.95, 0.95, 10.43], [3.3, 1.9, 13.75], [4.95, 0.95, 15.41], [3.3, 1.9, 17.08], [4.95, 0.95, 20.29], [3.3, 1.9, 21.95], [4.95, 0.95, 23.62], [3.28, 1.91, 26.88], [4.93, 0.96, 28.54], [3.29, 1.91, 30.21], [3.31, 3.8, 7.11], [1.65, 4.76, 8.77], [3.3, 3.8, 10.43], [1.65, 4.76, 13.75], [3.3, 3.81, 15.41], [1.65, 4.76, 17.08], [3.3, 3.81, 20.29], [1.65, 4.76, 21.95], [3.3, 3.81, 23.62], [1.63, 4.76, 26.88], [3.28, 3.81, 28.54], [1.63, 4.76, 30.21], [1.66, 6.66, 7.11], [0.0, 7.61, 8.77], [1.65, 6.66, 10.43], [0.0, 7.62, 13.75], [1.65, 6.67, 15.41], [0.0, 7.62, 17.08], [1.65, 6.67, 20.29], [0.0, 7.62, 21.95], [1.65, 6.67, 23.62], [-0.02, 7.62, 26.89], [1.64, 6.67, 28.55], [-0.01, 7.63, 30.21], [8.25, 0.95, 7.11], [6.6, 1.9, 8.77], [8.25, 0.95, 10.43], [6.6, 1.9, 13.75], [8.25, 0.95, 15.41], [6.6, 1.9, 17.08], [8.25, 0.95, 20.29], [6.6, 1.9, 21.95], [8.25, 0.95, 23.62], [6.59, 1.91, 26.89], [8.23, 0.96, 28.55], [6.58, 1.91, 30.22], [6.61, 3.8, 7.11], [4.95, 4.76, 8.77], [6.6, 3.8, 10.43], [4.95, 4.76, 13.75], [6.6, 3.81, 15.41], [4.95, 4.76, 17.08], [6.6, 3.81, 20.29], [4.95, 4.76, 21.95], [6.6, 3.81, 23.62], [4.94, 4.76, 26.88], [6.59, 3.81, 28.55], [4.93, 4.76, 30.21], [4.96, 6.66, 7.11], [3.3, 7.61, 8.77], [4.95, 6.66, 10.43], [3.3, 7.62, 13.75], [4.95, 6.67, 15.41], [3.3, 7.62, 17.08], [4.95, 6.67, 20.29], [3.3, 7.62, 21.95], [4.95, 6.67, 23.62], [3.28, 7.63, 26.89], [4.93, 6.66, 28.54], [3.29, 7.61, 30.21], [3.24, 6.51, 47.94], [6.69, 0.86, 48.75], [-0.95, 8.07, 48.8], [4.06, 2.17, 48.68], [-0.81, 4.94, 48.77], [1.5, 3.54, 48.73], [1.55, 6.18, 48.86], [8.2, 0.86, 47.67], [0.76, 4.86, 47.7], [4.83, 0.69, 46.5], [7.42, 2.17, 46.49], [2.41, 7.88, 46.64], [2.4, 5.0, 46.62], [-0.07, 6.39, 46.65], [-0.04, 3.63, 46.47], [0.76, 7.91, 45.37], [-1.7, 3.57, 45.34], [4.14, 2.21, 44.25], [6.47, 0.78, 44.25], [6.54, 3.51, 44.25], [1.66, 6.5, 44.25], [-0.96, 5.07, 44.25], [-0.88, 7.8, 44.25], [5.72, 2.17, 43.15], [3.24, 6.45, 43.15], [7.29, 2.12, 42.05], [4.97, 3.56, 42.05], [4.89, 0.82, 42.05], [-0.13, 6.41, 42.05], [2.49, 7.84, 42.05], [2.42, 5.11, 42.05], [8.19, 0.74, 40.91], [0.77, 5.02, 40.91], [1.66, 3.64, 39.77], [3.99, 2.21, 39.77], [-0.88, 4.94, 39.77], [-0.81, 7.92, 39.77], [1.52, 6.5, 39.77], [6.54, 0.65, 39.77], [-1.71, 3.6, 38.67], [0.77, 7.88, 38.67], [4.81, 3.55, 37.56], [2.49, 4.98, 37.57], [7.37, 2.25, 37.56], [2.34, 7.84, 37.56], [4.97, 0.7, 37.57], [-0.06, 6.54, 37.56], [5.7, 2.2, 36.45], [3.26, 6.42, 36.43], [-0.83, 5.07, 35.26], [1.55, 3.6, 35.32], [1.58, 6.43, 35.22], [6.52, 0.78, 35.24], [-0.89, 7.96, 35.21], [4.04, 2.19, 35.35], [0.79, 4.91, 34.14], [8.22, 0.91, 34.13], [2.34, 4.92, 33.1], [0.09, 6.31, 33.0], [0.03, 3.62, 33.04], [4.85, 0.8, 33.02], [7.52, 2.23, 33.03], [2.41, 8.14, 32.99], [0.76, 7.87, 33.99], [-1.71, 6.51, 47.94], [1.74, 0.86, 48.75], [4.0, 8.07, 48.8], [-0.89, 2.17, 48.68], [4.14, 4.94, 48.77], [6.45, 3.54, 48.73], [-3.4, 6.18, 48.86], [3.25, 0.86, 47.67], [5.71, 4.86, 47.7], [-0.11, 0.69, 46.5], [2.47, 2.17, 46.49], [-2.54, 7.88, 46.64], [-2.55, 5.0, 46.62], [4.88, 6.39, 46.65], [4.91, 3.63, 46.47], [-4.19, 7.91, 45.37], [3.25, 3.57, 45.34], [-0.81, 2.21, 44.25], [1.52, 0.78, 44.25], [1.59, 3.51, 44.25], [-3.28, 6.5, 44.25], [3.99, 5.07, 44.25], [4.07, 7.8, 44.25], [0.77, 2.17, 43.15], [-1.71, 6.45, 43.15], [2.34, 2.12, 42.05], [0.02, 3.56, 42.05], [-0.06, 0.82, 42.05], [4.81, 6.41, 42.05], [-2.46, 7.84, 42.05], [-2.53, 5.11, 42.05], [3.24, 0.74, 40.91], [5.72, 5.02, 40.91], [6.61, 3.64, 39.77], [-0.96, 2.21, 39.77], [4.07, 4.94, 39.77], [4.14, 7.92, 39.77], [-3.43, 6.5, 39.77], [1.59, 0.65, 39.77], [3.24, 3.6, 38.67], [-4.18, 7.88, 38.67], [-0.13, 3.55, 37.56], [-2.46, 4.98, 37.57], [2.42, 2.25, 37.56], [-2.61, 7.84, 37.56], [0.02, 0.7, 37.57], [4.89, 6.54, 37.56], [0.76, 2.19, 36.46], [-1.69, 6.41, 36.43], [4.15, 5.06, 35.33], [6.5, 3.58, 35.26], [-3.34, 6.4, 35.17], [1.57, 0.74, 35.26], [4.05, 7.95, 35.21], [-0.86, 2.19, 35.31], [5.69, 4.89, 34.12], [3.25, 0.91, 34.15], [-2.76, 4.88, 32.93], [4.94, 6.3, 33.02], [4.87, 3.58, 33.09], [-0.08, 0.73, 32.99], [2.47, 2.23, 33.1], [-2.49, 8.13, 33.0], [-4.18, 7.84, 33.98]], "largest_force_eV_per_A": 0.044}, "notes_on_the_results": {"warnings": ["Alone, the slab of ZnPdF₆ has states deep in its gap, as a face that isn't fully reconstructed does. Its bare levels, the dipole and the work may therefore be far from a real surface's, and so may the line-up where the crystals hardly bond.", "In r²SCAN's narrower gaps the two crystals' bands overlap, so charge that passes between them may make the offsets too small.", "The joined cell has rearranged, moving an atom of Zn in ZnPdF₆ by 2.1 Å, and another search could end elsewhere.", "Alone, the slab of ZnPdF₆ has rearranged, moving an atom of Zn by 1.9 Å, much as in the joined cell. Its bare levels are that slab's, and the work is measured against it."]}, "run_times": ["structure search with the learned potential PET-MAD and D3 (236 atoms): 694 s on 16 vCPUs (AMD EPYC).", "r²SCAN+rVV10 potentials and edges of a bulk crystal in our DFT code, 2 runs (6 to 8 atoms): 6 to 8 s each on 16 vCPUs (AMD EPYC).", "HSE06 band edges of a bulk crystal in our DFT code, 2 runs (6 to 8 atoms): 15 s each on 16 vCPUs (AMD EPYC).", "r²SCAN+rVV10 relaxation of a slab in our DFT code, 3 runs (108 to 236 atoms): 88 to 912 s each on 16 vCPUs (AMD EPYC).", "r²SCAN+rVV10 single point of a slab in our DFT code (236 atoms): 633 s on 60 vCPUs (Intel Xeon).", "r²SCAN+rVV10 single point of a slab in our DFT code, 2 runs (108 to 128 atoms): 147 to 223 s each on 16 vCPUs (AMD EPYC)."]}